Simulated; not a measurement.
{"reaction": "RhCl(CO)2 + Si2H6 → Rh(SiH3)(CO)2 + SiH3Cl", "what": "Silylation in the gas: Cl on Rh changes places with SiH3 on the Si of Si2H6.", "about": "One reaction of two uncharged molecules in the gas. The first is a precursor for atomic layer or chemical vapour deposition, a fragment of one or the product of its earlier exchanges, and the other a co-reactant, etchant, by-product or radical that it may meet. Such reactions run where doses overlap, and are only analogues of those on a surface. The reaction was listed by rule, so the same pair may react faster in another way, and its molecules may never have been made. Each is taken as a monomer, though some, such as BH3 and many of Al's, dimerise. Formulas show which atoms are joined, and no multiple bonds.", "method": {"program": "PySCF 2.15.1, in Gaussian basis sets with density fitting. Elements beyond Kr have scalar-relativistic core potentials, and lighter ones no relativity.", "search": "The learned potential OrbMol-v2 searched each molecule's shapes, conformers and spins. It sought the path from random guesses with the bonds half made, and by drawing the free molecules together, and followed each saddle down on both sides. Isomers of one complex are taken to interconvert freely.", "structures": "The lowest few forms of each molecule and the lowest path's saddles were relaxed in ωB97X-D3(BJ), in def2-TZVP with def2-SVP on C and H. So were that path's intermediates, and the reactants' complex and the deepest one where the potential binds them by over 34 kJ/mol, in one whole spin. That functional also gave the harmonic vibrations (by finite differences), the dipoles, the Mayer bond orders and the Hirshfeld charges, whose free atoms are spherical, spin-restricted Hartree–Fock ones.", "energies": "Single points on those structures in def2-TZVPD, with no counterpoise correction. ωB97M-V is the main method, and each molecule has the spin that is lowest in it. Open shells are unrestricted, and so is a singlet saddle, pair's complex or molecule with a partly filled d shell, where ωB97X-D3(BJ) finds that lower. Those states were tested for stability only in that functional, from which the others start. The d⁰ molecules of Cr, Ru and Os were tested too, unless a doubt says otherwise, but are taken as open shells only where all four functionals prefer that by 8 kJ/mol or more, since exact exchange favours it. Other singlet molecules are restricted and untested. r²SCAN has no exact exchange, and usually puts barriers too low. Spin–orbit coupling is left out, but for the levels of free O, OH and halogen atoms, which are from separate first-order PBE0 runs in our DFT code.", "CCSD(T)": "On restricted Hartree–Fock orbitals with a frozen core, in def2-TZVPP, plus MP2's change on going to def2-QZVPP. It isn't extrapolated to a complete basis. Transition metals' outer s and p shells, and the d shells of Ga to Br and In to I, are correlated in these valence bases with no counterpoise correction, which overbinds their saddles and complexes (by up to 26 kJ/mol, or 39%, in a few tests in MP2).", "thermal_terms": "Ideal gases at 1 bar, of rigid rotors with unscaled harmonic vibrations, each in one conformer. The entropy of modes under about 100 cm⁻¹ is damped by Grimme's formula. All the methods share these terms.", "rates": "Transition-state theory from the free reactants over each saddle, with Eckart's tunnelling. That is in series with their meeting, as hard spheres 5 Å across, and with the products' parting, by detailed balance with such a meeting (or for a single product, with its falling apart at kT/h). They're forward rates, in the limit of high pressure, with any complex in a steady state. An error of 10 kJ/mol changes one eightfold at 300 °C. The shared entropies' error can be tenfold too, and isn't in the spread."}, "known_errors": ["Against measurements on small molecules, ωB97M-V missed three of our five marks. Its reaction enthalpies are off by 7 kJ/mol on average (8%) in 27 cases with no transition metal, which passed, and by 20 (24%) in 14 with one, which missed. Its 16 rates of abstraction are off threefold on average, which passed. Its 12 other rates are off twentyfold, and their changes between like cases by 106%, which missed. The worst are its only two of transition metals: Ti(NMe2)4 with NH3 is ten million times too slow, for no known reason, and Fe(CO)4 with H2, which changes spin, 20,000 times too fast. Its 20 activation energies are off by 7 kJ/mol (42%), which missed. In that order CCSD(T), which lacks that Ti case, is off by 6%, 16%, elevenfold, eightfold and 21%. Four more cases have no calculated rate. Nearly all the rates are of silanes and germanes, and none is of Mo, W, Ru, Rh or Ir, nor of an exchange between centres, a silylation, an addition to an oxo or a transfer of O.", "In 47 random cases with a rate, most of them small, a separate search from other random starts gave one over ten times higher in 1 (2%), by 300,000 times, and over ten times lower in 2.", "DFT refines only the potential's lowest saddle for a stage, unless that fails. "], "molecules": {"RhCl(CO)2": {"spin": "singlet", "reacting_bonds": ["Rh–Cl 2.24 Å, order 0.84"], "charges_e": ["Rh +0.27"], "dipole_D": 3.4, "symmetry_number": 1}, "Si2H6": {"spin": "singlet", "reacting_bonds": ["Si–Si 2.33 Å, order 0.95"], "charges_e": ["Si +0.20"], "dipole_D": 0.0, "symmetry_number": 6}, "Rh(SiH3)(CO)2": {"spin": "singlet", "reacting_bonds": ["Rh–Si 2.29 Å, order 1.06"], "charges_e": ["Rh +0.07"], "dipole_D": 2.26, "symmetry_number": 2}, "SiH3Cl": {"spin": "singlet", "reacting_bonds": ["Si–Cl 2.05 Å, order 1.13"], "charges_e": ["Si +0.34"], "dipole_D": 1.34, "symmetry_number": 3}}, "reaction_enthalpy_at_298_K_kJ_mol": {"ωB97M-V": -65.9, "PW6B95-D3(BJ)": -62.2, "PBE0-D3(BJ)": -53.0, "r²SCAN-D4": -48.4, "CCSD(T)": -63.3, "range": "17.5 kJ/mol, 30% of their mean size", "signs": "agree"}, "of_which_zero_point_kJ_mol": 1.7, "reaction_entropy_at_298_K_J_mol_K": 0.6, "ωB97M-V_reaction_free_energy_at_1_bar_kJ_mol": {"100 °C": -65.7, "200 °C": -65.2, "300 °C": -64.6, "400 °C": -63.9}, "rates": {"°C": [100, 200, 300, 400], "log10_rate_constant_cm3_per_molecule_and_s": {"ωB97M-V": [-9.5, -9.4, -9.4, -9.4], "PW6B95-D3(BJ)": [-9.5, -9.4, -9.4, -9.4], "PBE0-D3(BJ)": [-9.5, -9.4, -9.4, -9.4], "r²SCAN-D4": [-9.5, -9.4, -9.4, -9.4], "CCSD(T)": [-9.5, -9.4, -9.4, -9.4], "range": [0.0, 0.0, 0.0, 0.0]}, "ωB97M-V_log10_chance_per_collision": [0.0, 0.0, 0.0, 0.0], "ωB97M-V_limited_at_300_°C_by": "the reactants' meeting, so this is only a ceiling, and the need to line up can make the real rate far lower", "ωB97M-V_tunnelling_factor_at_the_highest_saddle": [1.0, 1.0, 1.0, 1.0]}, "doubts": ["Some of these results are doubtful; see the notes after them."], "notes_on_the_results": {"doubts": ["Its highest saddle lies below the free reactants in electronic energy, where transition-state theory overstates the rate. No barrier was sought on the way into the complex before it."]}, "run_times": ["search over shapes, conformers and spins, with the learned potential OrbMol-v2, 4 runs (5 to 9 atoms): 12 to 26 s each on 4 vCPUs (AMD EPYC, Intel Xeon).", "ωB97X-D3(BJ) relaxations and vibrations, and single points in four functionals, in PySCF (6 atoms): 1,873 s on 16 vCPUs (AMD EPYC).", "ωB97X-D3(BJ) relaxations and vibrations, and single points in four functionals, in PySCF, 2 runs (5 to 8 atoms): 37 to 60 s each on 4 vCPUs (AMD EPYC).", "ωB97X-D3(BJ) relaxations and vibrations, and single points in four functionals, in PySCF (9 atoms): 368 s on 8 vCPUs (AMD EPYC).", "search for a reaction's path, with the learned potential OrbMol-v2 (14 atoms): 262 s on 16 vCPUs (Intel Xeon).", "ωB97X-D3(BJ) saddle search and vibrations, and single points in four functionals, in PySCF, 2 runs (14 atoms): 2,784 to 3,193 s each on 8 vCPUs (AMD EPYC).", "ωB97X-D3(BJ) relaxation of a complex, its vibrations, and single points in four functionals, in PySCF, 3 runs (14 atoms): 1,030 to 1,283 s each on 8 vCPUs (AMD EPYC).", "CCSD(T) in a triple-zeta basis, and MP2 in that and a quadruple-zeta one, in PySCF, 2 runs (14 atoms): 2,879 to 3,228 s each on 32 vCPUs (AMD EPYC, Intel Xeon).", "CCSD(T) in a triple-zeta basis, and MP2 in that and a quadruple-zeta one, in PySCF (6 atoms): 564 s on 8 vCPUs (AMD EPYC).", "CCSD(T) in a triple-zeta basis, and MP2 in that and a quadruple-zeta one, in PySCF, 2 runs (5 to 8 atoms): 24 to 59 s each on 4 vCPUs (AMD EPYC).", "CCSD(T) in a triple-zeta basis, and MP2 in that and a quadruple-zeta one, in PySCF (9 atoms): 898 s on 16 vCPUs (Intel Xeon)."]}